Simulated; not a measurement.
{"formula": "Ba2As3O6Br", "space_group": "P2_1/m", "property": "Bader charges", "method": {"name": "r²SCAN, with Bader's analysis of the density", "program": "our DFT code", "known_error": "In our tests on over 100 crystals, our DFT code's and VASP's mean charges of an element differed by 0.01 e in the median, and by about 0.3 e at most, in perchlorates, where our DFT code's match a calculation with all the electrons."}, "notes": ["Sites are numbered by element in the order of the structure's list, and are given only where an element's atoms differ by 0.05 e or more.", "A Bader charge is not an oxidation state: in a salt it's usually smaller, and in an alloy it also counts how the atoms share the space.", "Our own script averages the atoms' charges, and gives any maximum of the density on a bond between two like atoms of a non-metal or metalloid to those atoms.", "The remaining notes are on the crystal's structure and ground state.", "The gap in r²SCAN is typically 20 to 30% too narrow, by our tests."], "structure": {"cell": {"a": 8.35, "b": 5.464, "c": 11.245, "beta": 106.81}, "sites": [["Ba", "2e", 0.0797, 0.25, 0.2115], ["Ba", "2e", 0.1629, 0.25, 0.614], ["As", "2e", 0.5999, 0.25, 0.8393], ["As", "2e", 0.6082, 0.25, 0.1772], ["As", "2e", 0.7174, 0.25, 0.5831], ["O", "2e", 0.7574, 0.25, 0.7631], ["O", "2e", 0.8023, 0.25, 0.2815], ["O", "4f", 0.145, 0.5118, 0.413], ["O", "4f", 0.4764, 0.0048, 0.7483], ["Br", "2e", 0.1764, 0.25, 0.9368]], "relaxed_in": "r²SCAN", "starting_structure": "a guess, made by putting other elements into another crystal's structure, and relaxing or resizing it with learned potentials"}, "values": {"mean_charges_e": {"Ba": 1.64, "As": 1.72, "O": -1.28, "Br": -0.79}, "charges_of_unlike_sites_e": {"O1": -1.26, "O2": -1.3, "O3": -1.32, "O4": -1.24}, "mean_basin_volumes_Å3": {"Ba": 25.9, "As": 19.4, "O": 15.7, "Br": 40.5}}, "ground_state": {"method": "r²SCAN", "program": "our DFT code", "energy_above_hull_meV_per_atom": 0, "magnetic_order": "none"}, "run_times": {"this_property": ["Our DFT code, r²SCAN single point with Bader charges (24 atoms, 96 k-points): 19 s on 16 vCPUs (Intel Xeon)."]}}